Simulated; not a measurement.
{"title": "Diffusion of Ag through Mo₃Si, as an interstitial", "series": ["Ag in silicides, between the sites", "Guests in Mo₃Si, between the sites"], "method": "Plane-wave PAW DFT in our DFT code, in a neutral periodic cell of the ideal crystal, of fixed size, at 0 K, with no zero-point energy or spin–orbit coupling. The learned potential PET-MAD-S 1.6 proposed starting structures, and gives none of the values. r²SCAN relaxed them with quicker settings: a 2×2×2 k-mesh, a smearing of 0.2 eV, coarser grids, larger cores for a host's late metals, and plane waves that fade out around 390 eV. r²SCAN's energies are single points at those structures, on a 5×5×5 mesh (interpolated from a coarser one) with that cutoff at 450 eV and a search for lower electronic and magnetic states, and are extrapolated from a smearing of 0.1 eV to none. PBEsol, RPBE and optB86b-vdW gave single points on the coarse mesh, with spin only where r²SCAN has moments and with those structures stretched to each one's own lattice, and take r²SCAN's correction for the mesh.", "search": "The potential found 16 forms and tried 81 paths between them. r²SCAN then made 37 relaxations, screened the saddles that could matter by single points, and made 30 climbing-image elastic bands, from bent starts. No saddle's vibrations were calculated. The search lets the guest push out a host atom that stays near, but adds no other defect to the ideal crystal. This is diffusion through the perfect lattice, while in a real film grain boundaries are often much faster.", "definitions": "The migration barrier is the highest saddle of the lowest path found on which the guest can travel without end, over the defect's lowest form. The highest saddle over the guest's own element is the solution energy plus the barrier. The guest comes from face-centred cubic Ag. A relaxation volume is by how much the defect would swell a free crystal, and directions are on the conventional cell's three axes.", "known_errors": "Interstitials' barriers in compounds haven't been checked against measurements. In tests, a final mesh 1.6 times as dense moved 9 barriers by 0.01 eV on average (0.4% of their size, and 0.03 eV at most), and 21 vacancies' formation energies by 0.03 eV on average (1.4% of their size, and 0.13 eV at most). Cells of twice the size moved 14 barriers by 0.09 eV on average (3.0% of their size, and 0.39 eV at most), and 12 vacancies' formation energies by 0.07 eV on average (2.3% of their size, and 0.29 eV at most). VASP in our DFT code's place moved 7 barriers by 0.01 eV on average (0.3% of their size, and 0.02 eV at most), and 4 vacancies' formation energies by 0.01 eV on average (0.3% of their size, and 0.02 eV at most). The search can miss a lower path or form. Of 53 routes that a test searched again, twice as hard and with other potentials, 4 ended with a saddle or a resting form over 0.1 eV lower, and 2 with one that much higher, by up to 23% of the barrier. ", "host": {"name": "Mo₃Si", "structure": "Cr₃Si type (A15)", "space_group": "Pm-3n (223)", "r²SCAN lattice constants, Å": [4.884, 4.884, 4.884], "r²SCAN bulk modulus, GPa": 264, "supercell": "128 sites, at least 13.81 Å from their images", "formation energy, eV per atom": {"r²SCAN": -0.33, "PBEsol": -0.37, "RPBE": -0.31, "optB86b-vdW": -0.31}, "r²SCAN mean Bader charges, e": {"Mo": 0.21, "Si": -0.62}, "r²SCAN chemical potentials, in eV from the pure elements'": {"Mo-rich": {"Mo": 0.0, "Si": -1.32}, "Si-rich": {"Mo": -0.44, "Si": 0.0}}}, "values": {"migration barrier, eV": {"r²SCAN": 1.13, "PBEsol": 1.12, "RPBE": 1.16, "optB86b-vdW": 1.13}, "solution energy, eV": {"r²SCAN": 8.26, "PBEsol": 7.94, "RPBE": 7.65, "optB86b-vdW": 7.69}, "highest saddle over the guest's own element, eV": {"r²SCAN": 9.38, "PBEsol": 9.07, "RPBE": 8.81, "optB86b-vdW": 8.83}, "directions": "That barrier is for travel in all three dimensions.", "with the guest never resting on a host atom's site": {"lowest such form over the lowest of all, eV": {"r²SCAN": 0.01, "PBEsol": 0.0, "RPBE": 0.06, "optB86b-vdW": 0.05}, "migration barrier from that form, eV": {"r²SCAN": 1.25, "PBEsol": 1.31, "RPBE": 1.26, "optB86b-vdW": 1.25}}, "agreement": "r²SCAN, PBEsol, RPBE and optB86b-vdW put the migration barrier from 1.12 to 1.16 eV, a spread of 4% of r²SCAN's value."}, "rates": {"about": "Each is log₁₀ of a rate in s⁻¹, as ν exp(−E/kT) with that functional's energy. ν is 2.8 THz, the frequency in a sine-shaped well of the limiting hop's r²SCAN height, length and mass. That leaves out the entropy and the number of equivalent hops, which can add two or more decades, and an error of 0.1 eV is 0.75 decades at 400 °C.", "one interstitial's passages over the highest saddle": {"100 °C": {"r²SCAN": -2.7, "PBEsol": -2.7, "RPBE": -3.3, "optB86b-vdW": -2.8}, "400 °C": {"r²SCAN": 4.0, "PBEsol": 4.0, "RPBE": 3.7, "optB86b-vdW": 4.0}, "800 °C": {"r²SCAN": 7.2, "PBEsol": 7.2, "RPBE": 7.0, "optB86b-vdW": 7.1}}}, "the lowest form, in r²SCAN": {"form": "The guest is on a site of Si, 0.05 Å from its centre. Empty or shared site: Mo (2.8 Å from the guest). An atom of Si (2.4 Å from the guest) lies off the sites, 2.29 Å from an atom of Mo. An atom of Mo (3.8 Å from the guest) lies off the sites, 2.29 Å from an atom of Si.", "guest's nearest atoms' distances, Å": {"Si": [2.38], "Mo": [2.74, 2.74, 2.75, 2.76, 2.77, 2.79, 2.82, 2.82, 2.87, 2.88, 2.9]}, "guest's Bader charge, e": -0.74, "guest's Bader volume, Å³": 15.8, "guest's moment, μB": 0.0, "relaxation volume, Å³": 25.4, "atoms around the guest (x y z from it, Å)": "Si 1.89 1.26 -0.72; Mo -2.46 -1.19 -0.01; Mo 0.04 -2.44 1.24; Mo 0.04 -2.45 -1.26; Mo -1.20 0.04 2.49; Mo -2.46 1.28 -0.02; Mo 0.07 2.51 1.22; Mo 2.57 -1.14 0.06; Mo -1.24 0.02 -2.53; Mo 1.26 -0.03 2.58; Mo -0.07 2.57 -1.30; Mo 1.21 -0.02 -2.64"}, "the highest saddle, in r²SCAN": {"on a hop in which": "the guest moves 2.09 Å and an atom of Si moves 2.09 Å", "guest's nearest atoms' distances, Å": {"Si": [2.08], "Mo": [2.48, 2.49, 2.49]}, "guest's Bader charge, e": -1.03, "guest's Bader volume, Å³": 15.9, "guest's moment, μB": 0.0, "relaxation volume, Å³": 26.2, "atoms around the guest (x y z from it, Å)": "Si -1.22 -1.21 1.18; Mo 0.83 2.29 0.50; Mo 2.28 -0.52 -0.84; Mo -0.52 0.83 -2.29; Mo 2.08 -0.46 1.69; Mo -1.70 2.08 0.45; Mo -0.46 -1.70 -2.08; Mo -0.47 0.76 2.90; Mo 0.75 -2.92 0.45; Mo -2.92 -0.47 -0.77; Si 1.98 1.99 -2.00"}, "path": {"about": "Energies here are r²SCAN's with the quicker settings, over form A, which is the lowest with the final ones. These hops can be repeated without end, and each round advances the guest by 2.44 Å along [0 0 1] on average.", "forms": {"A": {"energy, eV": 0.0, "form": "The guest is on a site of Si, 0.05 Å from its centre. Empty or shared site: Mo (2.8 Å from the guest). An atom of Si (2.4 Å from the guest) lies off the sites, 2.29 Å from an atom of Mo. An atom of Mo (3.8 Å from the guest) lies off the sites, 2.29 Å from an atom of Si."}, "B": {"energy, eV": 0.12, "form": "The guest is on a site of Si, 0.02 Å from its centre. Empty or shared site: Mo (2.8 Å from the guest). An atom of Si (2.4 Å from the guest) lies off the sites, 2.18 Å from an atom of Mo. An atom of Mo (3.3 Å from the guest) lies off the sites, 2.18 Å from an atom of Si."}, "C": {"energy, eV": 0.93, "form": "The guest lies off the sites, 1.72 Å from the nearest."}}, "hops": [{"from": "A", "to": "B", "in which": "an atom of Mo moves 0.52 Å", "top, eV": 0.12}, {"from": "B", "to": "C", "in which": "the guest moves 2.09 Å and an atom of Si moves 2.09 Å", "top, eV": 1.15}, {"from": "C", "to": "B", "in which": "the guest moves 2.09 Å and an atom of Si moves 2.09 Å", "top, eV": 1.15}, {"from": "B", "to": "A", "in which": "an atom of Mo moves 0.52 Å", "top, eV": 0.12}, {"from": "A", "to": "A", "in which": "an atom of Mo moves 1.94 Å and an atom of Si moves 1.43 Å", "top, eV": 0.9}]}, "run_times": ["r²SCAN relaxation of the perfect supercell, in our DFT code (128 atoms): 153 s on 16 vCPUs (Intel Xeon).", "r²SCAN single points at the full cutoff, on the fine mesh with a search for lower electronic states, and on the coarse mesh, in our DFT code, 7 runs (128 to 129 atoms): 42 to 47 s each on one H100.", "single points in PBEsol, RPBE, optB86b-vdW, in our DFT code, 2 runs (128 to 129 atoms): 12 to 46 s each on one H100.", "relaxations of a reference crystal or molecule in each functional, in our DFT code, 8 runs (1 to 8 atoms): 5 to 21 s each on 8 vCPUs (AMD EPYC, Intel Xeon).", "a search for forms and paths with the learned potential PET-MAD-S 1.6, which only proposes structures, 2 runs (129 atoms): 2,317 to 3,197 s each on 8 vCPUs (AMD EPYC, Intel Xeon).", "a stretch of the search for the lowest path, which is many r²SCAN relaxations and elastic bands, in our DFT code (129 atoms): 1,140 s on one H100."]}